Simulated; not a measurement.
{"property": "ideal shear strength", "host": "Ni3Si", "host_structure": "L1₂", "load": "shear on (1 1 1) along [1 -1 0]", "series": ["Ideal strengths of L1₂ Ni3Si", "The ideal strength of L1₂ crystals in shear on (1 1 1) along [1 -1 0]"], "definition": "The crystal's (1 1 1) planes, whose normal is z, are sheared evenly towards [1 -1 0], which is x, with its atoms and the other five stresses relaxed. The ideal strength is the first peak of the true stress against the engineering strain, along a path that keeps the cell's periodicity and the symmetry that the load leaves. It is an upper bound for a crystal with no defects, and real ones usually fail far below it.", "method": "r²SCAN, PBEsol and RPBE each relaxed the crystal and followed its own path, in VASP 6.6.1 (a patched build), in a cell of 4 atoms with 3,456 k-points and Methfessel–Paxton smearing of 0.2 eV. All values are from plane waves to 600 eV and the PAW datasets Ni_sv_GW and Si. Stresses were corrected for the basis's Pulay stress. An optimiser of ours relaxed whatever the load's symmetry leaves free, until what was left should change the stress by about 1% or 0.02 GPa, though a point, even the peak, can be some 6% high where the crystal is about to give way. The highest point was then nudged, within that symmetry, and relaxed again more tightly. A fall of under 2% or 0.12 GPa isn't counted as a peak. The peak is the highest calculated point, so its strain can be off by half a step, and its stress can be about 2% low. The runs had no spin, and at the highest stress a start from parallel moments found no lower state. r²SCAN's path was tested near its highest stress, and further back if it was unstable there. The test took the phonons by finite displacements (Phonopy), at the 2 wavevectors of a supercell of 8 atoms with 729 k-points, and long waves in every direction from the elastic constants under that stress. It misses instabilities at other wavevectors, and any that has healed by that strain. Wavevectors are in the conventional cell's reciprocal vectors. There is no spin–orbit coupling, zero-point motion or temperature.", "known_errors": "On the cases calculated so far, the main method missed its check against published measurements, most of them taken from abstracts or at second hand: a crystal's lowest limit in shear differed from the stress at an indenter's first pop-in by 38% (1.9 GPa) at the median of 22 crystals, and was the higher in 12, and the order was right in 83% of the pairs whose measurements differ by over 30%. In a sample of cases, a finer k-mesh with less smearing moved most peaks by under 1%, but several metals' by up to 7%. Where a curve pauses, the mesh can also decide whether that pause counts as the first peak, and so change the value severalfold. Single points in a second code, our DFT code, on the same structures gave most peak stresses within 2%, and all over 1 GPa within 6%. A metal's first slope is less certain than its peak. ", "peak_stress_GPa": {"r2SCAN": 10.3, "PBEsol": 10.2, "RPBE": 8.56}, "agreement": "The methods span 1.74 GPa, or 18% of their mean size.", "strain_at_the_peak_percent": {"r2SCAN": 15.2, "PBEsol": 15.4, "RPBE": 15.2}, "how_the_path_ends": {"r2SCAN, PBEsol and RPBE": "The stress passes through a smooth peak."}, "earlier_instability": "In r²SCAN the path becomes unstable at about 6.0% strain and 5.77 GPa, which is 56% of its highest stress, by a soft phonon at q = (0.5, 0.5, 0.5). Beyond that the crystal would leave this path. It may fail there, or turn into a less symmetric form that carries more, which wasn't followed.", "peak_stress_over_modulus_under_this_load_r2SCAN": 0.101, "unstrained_crystal": {"space_group": "Pm-3m (221)", "conventional_cell_to_which_the_indices_refer": {"r2SCAN": {"a_ang": 3.463}, "PBEsol": {"a_ang": 3.463}, "RPBE": {"a_ang": 3.533}}, "modulus_under_this_load_from_the_elastic_constants_r2SCAN_GPa": 102, "the_same_from_a_parabola_through_the_path's_first_three_points_r2SCAN_GPa": 102, "structure_r2SCAN": {"cell_ang": [[2.448, 1.414, 1.999], [-2.448, 1.414, 1.999], [0.0, -2.827, 1.999]], "atoms_ang": ["Ni -1.224 -0.707 1.999", "Ni 1.224 -0.707 1.999", "Ni 0.000 1.414 1.999", "Si 0.000 0.000 0.000"]}}, "path_r2SCAN": {"columns": ["strain_percent", "stress_GPa", "energy_meV_per_atom", "volume_change_percent", "strain_along_z_percent", "the_Ni–Si_bond_that_stretches_most_ang"], "rows": ["0.0 | 0.0 | 0.0 | 0.0 | 0.0 | 2.448", "1.4 | 1.42 | 0.7 | 0.0 | 0.0 | 2.462", "3.5 | 3.51 | 4.1 | 0.1 | 0.1 | 2.484", "7.0 | 6.65 | 15.8 | 0.2 | 0.4 | 2.525", "10.5 | 9.0 | 33.9 | 0.4 | 0.8 | 2.573", "12.2 | 9.74 | 44.7 | 0.5 | 1.0 | 2.599", "14.0 | 10.2 | 56.1 | 0.7 | 1.3 | 2.626", "15.2 | 10.3 | 64.1 | 0.8 | 1.5 | 2.646", "17.5 | 9.96 | 79.4 | 1.0 | 1.9 | 2.686"]}, "tests_of_stability_r2SCAN": {"columns": ["strain_percent", "lowest_phonon", "stiffness_of_the_softest_long_wave_GPa"], "rows": ["3.5 | 1.53 THz at q = (0.5, 0.5, 0.5) | 78.1", "7.0 | 0.96i THz at q = (0.5, 0.5, 0.5) | 59.9", "10.5 | 2.35i THz at q = (0.5, 0.5, 0.5) | 36.1", "14.0 | 3.22i THz at q = (0.5, 0.5, 0.5) | 10.3"]}, "path_PBEsol_strain_percent_and_stress_GPa": "0.0 0.0; 1.4 1.41; 3.5 3.46; 7.0 6.54; 10.5 8.87; 12.2 9.66; 14.0 10.1; 15.4 10.2; 17.5 9.95; 21.0 8.6", "path_RPBE_strain_percent_and_stress_GPa": "0.0 0.0; 1.4 1.21; 3.5 2.96; 7.0 5.57; 10.5 7.51; 12.2 8.13; 14.0 8.49; 15.2 8.56; 17.5 8.32", "at_the_highest_stress_r2SCAN": {"space_group": "P-1 (2)", "stresses_xx_yy_zz_yz_xz_xy_GPa_tension_positive": [0.01, 0.01, -0.02, 0.01, 10.3, 0.01], "bonds_in_the_cell_with_their_lengths_unstrained_and_here_ang": ["2 Ni–Ni: 2.45 to 2.65", "2 Ni–Si: 2.45 to 2.65", "2 Ni–Ni: 2.45 to 2.48", "2 Ni–Si: 2.45 to 2.48", "2 Ni–Ni: 2.45 to 2.45", "2 Ni–Si: 2.45 to 2.45", "2 Ni–Ni: 2.45 to 2.43", "2 more sets", "2 Ni–Ni: 2.45 to 2.42", "2 Ni–Si: 2.45 to 2.37", "2 Ni–Ni: 2.45 to 2.37"], "structure": {"cell_ang": [[2.771, 1.321, 2.029], [-2.08, 1.321, 2.029], [0.22, -2.933, 2.029]], "atoms_ang": ["Ni -0.930 -0.806 2.029", "Ni 1.495 -0.806 2.029", "Ni 0.346 1.321 2.029", "Si 0.000 0.000 0.000"]}}, "run_times": ["r²SCAN relaxation of the crystal, in VASP (4 atoms): 298 s on 16 vCPUs (AMD EPYC).", "r²SCAN relaxations along the path, in VASP, 8 runs (4 atoms): 1,331 to 2,311 s each on 16 vCPUs (AMD EPYC, Intel Xeon).", "r²SCAN single point at the peak, and a trial of moments, in VASP (4 atoms): 3,444 s on 16 vCPUs (AMD EPYC).", "r²SCAN phonons and stiffness of the unstrained crystal, in VASP (32 atoms): 4,963 s on 32 vCPUs (AMD EPYC).", "r²SCAN phonons and stiffness of the strained crystal, in VASP, 4 runs (8 atoms): 10,664 to 14,390 s each on 32 vCPUs (AMD EPYC).", "PBEsol relaxation of the crystal, in VASP (4 atoms): 33 s on 16 vCPUs (AMD EPYC).", "PBEsol relaxations along the path, in VASP, 4 runs (4 atoms): 820 to 1,395 s each on 16 vCPUs (AMD EPYC).", "RPBE relaxation of the crystal, in VASP (4 atoms): 37 s on 16 vCPUs (AMD EPYC).", "RPBE relaxations along the path, in VASP, 3 runs (4 atoms): 1,206 to 1,516 s each on 16 vCPUs (AMD EPYC)."]}